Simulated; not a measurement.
{"material": "P-4m2 AlInP₂(100) [zincblende (110)] on R3m BaTiO₃(11-20)", "family": "junctions of semiconductors and insulators", "design": {"substrate": "BaTiO3 R3m", "film": "AlInP2", "fit": 1}, "method": "One abrupt interface between two stoichiometric slabs in vacuum, at 0 K, with the film strained to the substrate. Indices are on the axes of each space group's standard setting. Each crystal was relaxed beforehand in r²SCAN+rVV10 in VASP. The learned potential PET-MAD ranked its faces and endings, and with D3 chose the arrangement, and but for magnetic metals and some other magnets set the film's thinning and inner displacements and each slab's far face, which DFT holds as they are. r²SCAN+rVV10 in our DFT code (PAW, 480 eV, dipole correction) relaxed up to 6 Å on each side of the interface, and the same atoms of each slab alone, for up to three pairs of endings. The values are those of the pair with the highest work of separation less the cost of its two cuts, which is the potential's less what the bare slabs gain in DFT. Band edges are those of the unstrained bulk crystals in HSE06, plus any spin–orbit shift from r²SCAN in VASP, lined up by the atoms' potentials in each slab's middle, and followed to the interface along any field there.", "check_against_measurements": {"summary": "The valence offsets were compared with published measurements on 103 pairs, whatever face was measured, and the conduction offsets on 40, many of them derived from measured gaps. They were 0.91 and 0.93 eV off (root mean square). Half of the valence offsets were within 0.38 eV, but 19 missed by over 1 eV, and the worst by 3.9 eV. Sorted afterwards, those with a face that is said to be made neutral by a partly filled plane, or with a warning of a field, did no better than predicting no change, and those with a gap of over 6 eV were about 1.2 eV off. The work and the dipole are unchecked. About a fifth of the library was added after this comparison: most of its magnets, ordered alloys and semimetals, every crystal of over 24 atoms, and those with Pr, Nd or a noble gas.", "properties": {"valence offset": {"bar": "missed, with a mean error in a change of 0.92 eV, against a bar of 0.35 and 1.76 for predicting no change", "least_change_taken_as_resolved": "0.95 eV"}, "conduction offset": {"bar": "missed, with a mean error in a change of 0.70 eV, against a bar of 0.35 and 1.42 for predicting no change", "least_change_taken_as_resolved": "0.95 eV"}}}, "warnings": ["Under this face, AlInP₂'s ordered cell has planes with unlike shares of In and Al, where a random alloy's are alike. So its bare levels and the values belong to this ordering and ending, and needn't be the alloy's.", "AlInP₂ is a small ordered cell, which stands for a crystal whose mixed atoms are usually disordered. Its gap and band edges may differ from a random one's by a few tenths of an eV.", "Nothing tests how far the two crystals would react in time, or whether this interface could be grown. Other faces, endings or oxygen contents can give very different values."], "caution": "Some of these results are doubtful; see the notes after them.", "substrate": {"formula": "BaTiO3", "space_group": "R3m", "lattice_lengths_A": [5.654, 5.654, 6.944], "face": "(11-20)", "cells_in_the_ending": 1, "outer_planes_before_relaxing": "O, BaTiO at 1.4 Å, O₂ at 2.8 Å (the cut goes through a plane of O₂, and leaves it partly filled, with O)", "on_the_relaxed_bare_face": "each element's outermost atom lies at a depth of 0.0 Å for O, 1.0 Å for Ba and 1.2 Å for Ti", "hse06_gap_eV": 3.67, "r2scan_rvv10_gap_without_spin_orbit_coupling_eV": 2.6, "spin_orbit_coupling_included": true, "bare_ionisation_energy_eV": 7.01, "bare_electron_affinity_eV": 3.34}, "film": {"formula": "AlInP2", "space_group": "P-4m2", "lattice_lengths_A": [4.0, 4.0, 5.688], "face": "(100)", "cells_in_the_ending": 1, "outer_planes_before_relaxing": "AlP, InP at 2.0 Å", "on_the_relaxed_bare_face": "each element's outermost atom lies at a depth of 0.0 Å for P, 0.7 Å for Al and 2.1 Å for In", "note": "The lattice lengths are the unstrained crystal's, and the bare levels the strained film's.", "hse06_gap_eV": 2.19, "r2scan_rvv10_gap_without_spin_orbit_coupling_eV": 1.84, "spin_orbit_coupling_included": true, "bare_ionisation_energy_eV": 5.93, "bare_electron_affinity_eV": 3.75}, "fit": "1 cell of AlInP₂(100) on 1 of BaTiO₃(11-20), with [010] along [1-10-1], in 22.7 Å² and 55 atoms; the film is strained by +0.1% and −0.4% in the plane and +0.3% along its normal", "values": {"valence_offset_eV": 3.44, "conduction_offset_eV": 1.96, "work_of_separation_J_per_m2": 1.67, "shortest_distance_across_A": 1.82, "interface_dipole_eV": 2.36, "alignment": "staggered (type II), with the lower conduction edge in BaTiO₃ and the higher valence edge in AlInP₂"}, "standard_errors": {"valence_offset_eV": 0.2, "conduction_offset_eV": 0.2, "interface_dipole_eV": 0.2}, "definitions": {"valence_offset_eV": "The film's valence edge less the substrate's.", "conduction_offset_eV": "The film's conduction edge less the substrate's.", "work_of_separation_J_per_m2": "The energy to part the interface into two relaxed slabs, with the film still strained.", "shortest_distance_across_A": "The shortest distance between an atom of the substrate and one of the film.", "interface_dipole_eV": "How far joining raises the film's levels against the substrate's, from where a common vacuum level puts them.", "standard_errors": "Rough allowances for tied endings, a field in a slab, charge in r²SCAN's bands or a semimetal's gap on the k-mesh. They aren't statistical, and leave out the method's own error."}, "search": ["the learned potential PET-MAD, with D3's dispersion, relaxed 32 placings of 2 pairs of endings, and has a work of separation of 1.77 J/m² for this one", "BaTiO₃ ends, before relaxing and in one cell of its face, in O, BaTiO at 1.4 Å, O₂ at 2.8 Å (the cut goes through a plane of O₂, and leaves it partly filled, with O)", "AlInP₂ ends, before relaxing and in one cell of its face, in AlP, InP at 2.0 Å", "AlInP₂'s indices are on its ordered cell's axes, and its (100) is the (110) face of its parent zincblende"], "other_endings": ["in the same DFT with AlInP₂ ending in InP, AlP at 2.0 Å, which ranks 0.49 J/m² behind: valence offset +3.12 eV, conduction offset +1.64 eV, dipole +1.88 eV and work of separation 1.17 J/m², with a bare ionisation energy of 5.77 eV for AlInP₂ and In–O nearest across (its joined cell's furthest atom, of Ba, moved 0.29 Å; less sure, for charge in r²SCAN's own bands)"], "bonding": "shortest distance across 1.82 Å (Al–O, the film's atom first); contacts within 1.17 times their covalent radii and 0.7 Å of both atoms' shortest: Al–O 4.4 per nm² at 1.82 Å, P–Ba 4.4 per nm² at 3.15 Å", "structure": {"cell_A": [[4.002, 0.0, 0.0], [0.015, 5.664, 0.0], [0.0, 0.0, 53.76]], "symbols": "O Ba Ti O O O Ba Ti O O O Ba Ti O O O Ba Ti O O O Ba Ti O O O Ba Ti O O O Ba Ti O O In P Al P In P Al P In P Al P In P Al P In P Al P", "substrate_atoms": 35, "positions_from_the_learned_potential_A": [[1.98, 4.23, 7.29], [4.0, 5.64, 8.32], [2.0, 3.03, 8.54], [3.96, 2.67, 8.46], [1.97, 4.16, 9.95], [1.96, 1.24, 9.8], [4.01, 2.82, 11.32], [2.06, 0.08, 11.26], [3.94, 5.61, 11.26], [1.96, 1.34, 12.68], [1.97, 4.17, 12.72], [4.01, 5.66, 14.11], [2.05, 2.89, 14.11], [3.94, 2.77, 14.11], [1.97, 4.17, 15.51], [1.96, 1.34, 15.54], [4.01, 2.83, 16.94], [2.04, 0.05, 16.94], [3.95, 5.6, 16.94], [1.96, 1.34, 18.33], [1.97, 4.17, 18.37], [4.01, 5.66, 19.76], [2.05, 2.89, 19.76], [3.94, 2.77, 19.76], [1.97, 4.17, 21.18], [1.96, 1.33, 21.27], [0.01, 2.79, 22.53], [2.06, 0.02, 22.62], [3.92, 5.58, 22.63], [1.92, 1.19, 24.15], [1.96, 4.13, 23.99], [4.01, 5.49, 25.65], [2.08, 2.83, 25.23], [3.91, 2.67, 25.24], [1.91, 3.85, 26.8], [3.87, 5.44, 45.9], [1.87, 4.11, 46.47], [1.86, 3.01, 44.38], [3.86, 1.72, 44.33], [3.85, 0.18, 42.29], [1.87, 4.29, 42.34], [1.87, 3.03, 40.32], [3.87, 1.75, 40.32], [3.86, 0.2, 38.31], [1.87, 4.31, 38.31], [1.87, 3.03, 36.31], [3.87, 1.75, 36.31], [3.86, 0.2, 34.3], [1.87, 4.31, 34.3], [1.87, 3.02, 32.29], [3.87, 1.74, 32.31], [3.86, 0.21, 30.25], [1.88, 4.33, 30.33], [1.88, 2.97, 28.38], [3.88, 1.68, 28.25]], "relaxed_positions_A": [[1.98, 4.23, 7.29], [4.0, 5.64, 8.32], [2.0, 3.03, 8.54], [3.96, 2.67, 8.46], [1.97, 4.16, 9.95], [1.96, 1.24, 9.8], [4.01, 2.82, 11.32], [2.06, 0.08, 11.26], [3.94, 5.61, 11.26], [1.96, 1.34, 12.68], [1.97, 4.17, 12.72], [4.01, 5.66, 14.11], [2.05, 2.89, 14.11], [3.94, 2.77, 14.11], [1.97, 4.17, 15.51], [1.96, 1.34, 15.54], [4.01, 2.83, 16.94], [2.04, 0.05, 16.94], [3.95, 5.6, 16.94], [1.96, 1.34, 18.33], [1.97, 4.17, 18.37], [4.01, 5.66, 19.76], [2.05, 2.89, 19.76], [3.94, 2.77, 19.76], [1.97, 4.16, 21.16], [1.96, 1.34, 21.25], [0.02, 2.79, 22.54], [2.07, 0.02, 22.62], [3.93, 5.59, 22.61], [1.93, 1.19, 24.13], [1.96, 4.13, 23.97], [4.02, 5.5, 25.66], [2.09, 2.85, 25.24], [3.92, 2.69, 25.21], [1.92, 3.9, 26.77], [3.86, 5.45, 45.89], [1.85, 4.12, 46.47], [1.85, 3.01, 44.37], [3.85, 1.73, 44.32], [3.84, 0.19, 42.28], [1.85, 4.29, 42.33], [1.85, 3.04, 40.31], [3.85, 1.76, 40.31], [3.85, 0.21, 38.3], [1.86, 4.32, 38.31], [1.85, 3.04, 36.3], [3.85, 1.76, 36.3], [3.85, 0.21, 34.3], [1.86, 4.32, 34.3], [1.85, 3.04, 32.29], [3.85, 1.75, 32.29], [3.84, 0.23, 30.24], [1.85, 4.35, 30.3], [1.85, 3.0, 28.36], [3.85, 1.7, 28.2]], "largest_force_eV_per_A": 0.042}, "notes_on_the_results": {"warnings": ["BaTiO₃'s bare levels, and so the dipole, are those of its partly filled plane, and may be far from a real surface's. So may the line-up, where the crystals hardly bond.", "In r²SCAN's narrower gaps the two crystals' bands overlap, so charge that passes between them may make the offsets too small."]}, "run_times": ["structure search with the learned potential PET-MAD and D3 (55 atoms): 116 s on 16 vCPUs (Intel Xeon).", "r²SCAN+rVV10 potentials and edges of a bulk crystal in our DFT code, 2 runs (4 to 5 atoms): 5 to 8 s each on 16 vCPUs (AMD EPYC, Intel Xeon).", "HSE06 band edges of a bulk crystal in our DFT code, 2 runs (4 to 5 atoms): 6 to 7 s each on 16 vCPUs (AMD EPYC).", "r²SCAN+rVV10 relaxation of a slab in our DFT code, 5 runs (20 to 55 atoms): 13 to 93 s each on 16 vCPUs (AMD EPYC).", "r²SCAN+rVV10 single point of a slab in our DFT code, 5 runs (20 to 55 atoms): 12 to 196 s each on 16 vCPUs (AMD EPYC, Intel Xeon)."]}